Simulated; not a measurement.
{"formula": "Ba3P3N7", "space_group": "P2/c", "property": "dielectric response", "method": {"name": "r²SCAN perturbation theory, at 0 K", "program": "dft", "known_error": "In our tests against measurements, in r²SCAN, electronic permittivities of main-group and closed-shell compounds were typically 4% too high (65 crystals), and static ones under 20 were 4% off (85, mostly measured at room temperature)."}, "notes": ["The indices and the reflectance, at normal incidence, hold well below the gap and above the vibrations, and the polarisability is by Clausius and Mossotti's relation. A single permittivity is a mean over directions, and the single index and the reflectance follow from the mean electronic permittivity. The principal indices are listed lowest first, and the birefringence is their spread.", "Tensors have x along a and y in the plane of a and b, and a Born tensor is that of the atom at its site's listed position, with a row for each direction of the field. An element's sites are numbered in the structure's order.", "The listed frequencies are harmonic, at Γ and transverse, with each degenerate set given once. Stability away from Γ wasn't calculated.", "The remaining notes are on the crystal's structure and ground state.", "The gap in r²SCAN is typically 20 to 30% too narrow, by our tests."], "caution": "Some of these results are doubtful; see the notes after them.", "values": {"static_permittivity": 13.1, "electronic_permittivity": 4.6, "ionic_permittivity": 8.49, "refractive_index": 2.15, "principal_refractive_indices": [2.109, 2.14, 2.188], "birefringence": 0.079, "reflectance_below_the_gap": 0.133, "electronic_polarisability_Å3_per_formula_unit": 25.5, "static_permittivity_tensor": [[13.2, 0, -0.4], [0, 12.8, 0], [-0.4, 0, 13.2]], "electronic_permittivity_tensor": [[4.79, 0, 0], [0, 4.45, 0], [0, 0, 4.58]], "born_charges_e": [{"site": "Ba1", "mean": 2.68, "tensor": [[3.19, 0, 0.04], [0, 2.23, 0], [0.14, 0, 2.62]]}, {"site": "Ba2", "mean": 2.78, "tensor": [[3.01, -0.04, 0.03], [-0.11, 2.84, 0.21], [-0.03, 0.22, 2.49]]}, {"site": "P1", "mean": 3.67, "tensor": [[3.37, 0, -0.16], [0, 3.64, 0], [-0.59, 0, 4.01]]}, {"site": "P2", "mean": 3.49, "tensor": [[3.74, -0.3, -0.06], [-0.49, 3.0, 0.16], [0.11, -0.27, 3.73]]}, {"site": "N1", "mean": -2.68, "tensor": [[-2.82, 0, -0.69], [0, -1.9, 0], [-0.99, 0, -3.33]]}, {"site": "N2", "mean": -2.77, "tensor": [[-3.56, 0.5, -0.06], [0.41, -2.48, -0.09], [-0.03, -0.04, -2.27]]}, {"site": "N3", "mean": -2.56, "tensor": [[-2.32, -0.38, -0.39], [-0.46, -3.11, -0.57], [-0.44, -0.73, -2.26]]}, {"site": "N4", "mean": -2.77, "tensor": [[-2.74, 0.24, 0.9], [0.37, -2.24, -0.33], [1.11, -0.21, -3.34]]}], "infrared_active_frequencies_cm-1": [82, 90, 97, 101, 112, 121, 142, 161, 169, 222, 257, 267, 330, 355, 357, 375, 394, 434, 444, 475, 502, 507, 575, 608, 657, 665, 701, 771, 772, 880, 962, 967, 997, 1033, 1068, 1102], "permittivity_that_each_adds": [0.02, 0.49, 0.16, 0.11, 0.11, 0.04, 1.79, 1.56, 1.67, 0.3, 0.01, 0.05, 0.05, 0.01, 0.09, 0.02, 0.0, 0.0, 0.05, 0.37, 0.21, 0.0, 0.01, 0.0, 0.16, 0.03, 0.18, 0.02, 0.14, 0.34, 0.09, 0.23, 0.0, 0.0, 0.08, 0.1], "other_optical_frequencies_cm-1": [73, 80, 84, 92, 96, 112, 117, 129, 135, 178, 199, 210, 239, 260, 307, 317, 329, 351, 357, 401, 438, 441, 466, 501, 515, 524, 591, 653, 666, 730, 794, 817, 884, 959, 972, 1006, 1013, 1063, 1064], "highest_polar_longitudinal_frequency_cm-1": 1150}, "structure": {"cell": {"a": 7.162, "b": 7.83, "c": 7.214, "beta": 104.29}, "sites": [["Ba", "2e", 0, 0.0386, 0.25], ["Ba", "4g", 0.2387, 0.394, 0.9589], ["P", "2f", 0.5, 0.1202, 0.25], ["P", "4g", 0.3332, 0.2017, 0.577], ["N", "2f", 0.5, 0.7082, 0.25], ["N", "4g", 0.1244, 0.2772, 0.5696], ["N", "4g", 0.3342, 0.0075, 0.1059], ["N", "4g", 0.3899, 0.2509, 0.3693]], "relaxed_in": "r²SCAN", "starting_structure": "a guess, made by putting other elements into another crystal's structure, and relaxing or resizing it with learned potentials"}, "ground_state": {"method": "r²SCAN", "program": "dft", "energy_above_hull_meV_per_atom": 0, "magnetic_order": "none"}, "notes_on_the_results": {"notes": ["The k-mesh may be coarse for the vibrations. It wasn't refined further, since a small error in their forces would change the static permittivity by under 4%.", "Of the 8.49 that the ions add to the mean permittivity, 1.79 comes from the vibration at 142 cm⁻¹ (kinetic energy 34% N, 34% Ba and 32% P), 1.67 from that at 169 cm⁻¹ (44% N, 28% Ba and 28% P) and 1.56 from that at 161 cm⁻¹ (48% Ba, 29% N and 22% P). The lowest vibration that adds 0.1 or more is at 90 cm⁻¹ (90% Ba), and adds 0.49. The polar vibrations' mean frequency, weighted by what each adds and taken over inverse squares, is 163 cm⁻¹.", "The lowest optical vibration's kinetic energy is 100% Ba, and the highest one's 84% N and 16% P.", "The structure's symmetry forbids piezoelectricity."]}, "run_times": {"this_property": ["r²SCAN DFPT Γ-point phonons, permittivity and Born charges with their ground state (26 atoms, 30 k-points, further k-points of its own for the field's response): 95 s on 16 vCPUs (Intel Xeon)."]}}